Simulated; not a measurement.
{"series": "Thermal ALD from Rh(acac)3 and N2H4", "what_changes": "the film or its face", "about": "These values are gathered from the members' own records, and the series may have further members that aren't given here. A pair of members is compared in the methods that have both. The methods disagree on it if two put it in opposite orders, each by more than any stated margin, and it's otherwise too close to tell if one is within that margin. Signs are counted likewise. A percentage is null where the mean size is within the margin. Agreement between methods doesn't show that they're right.", "quantities": [{"quantity": "the lowest temperature at which the film grows, limited or not, in K", "methods_and_checks": ["Our own mean-field simulations of thermal ALD on one face of the film, every 25 °C from 50 to 650 °C, with rate constants from plane-wave DFT: rev-vdW-DF2's structures and vibrations, and each functional's single points. Doses are 10 Pa of the precursor for 2 s and 100 Pa of each co-reactant for 10 s. optB88-vdW is close kin to rev-vdW-DF2, and RPBE has no dispersion, which can give a molecule a false barrier to landing. The model has only the film's own surface and buries free carbon only where a quantity says so, so it can miss the decomposition that ends a real window. It assumes that by-products never return, so that an uphill cycle can run, that a dose of Si or B limits itself, and that just one layer of a compound film can react in a cycle, and mixes freely. It also assumes that H and a co-reactant's own species don't crowd the precursor's, though in DFT's layers they do. Many windows rest on that, so a note gives rev-vdW-DF2's value with shared crowding where it differs. Each cycle has its own list of steps, whose choice can change a carbon-bearing precursor's growth hundreds of times, and decide whether there is any. A full layer can jam, since a step's products need their whole size in it, which can give a false lack of growth. Growth can be very sensitive to those sizes: making one residue 7% smaller cut one cycle's a hundredfold, and giving fragments that differ only in H their own sizes, in place of one, moved some onsets by over 200 K, in several functionals alike. Growth counts as the film's where it's near its composition, the precursor doesn't go on depositing with its residues, and no one foreign solid stays favoured, with over one atom a nm² of its foreign elements on the face, through all the doses (in unlimited growth, the precursor's) of the last cycle, or of most of the last ones where they swing. One usually is after some dose, so a real film may be impure. Growth doesn't count as self-limited where a longer dose of the precursor, or of a co-reactant with Al or Zn, was found to raise the deposit steeply, to several layers. All four functionals put every checked deposition from a halide, a carbonyl or RuO4 too far uphill, by about half of its enthalpy's mean size, so a lack of growth, or etching, may be false even where they agree. This model missed our pass mark against published processes (70% of each outcome right, and temperatures within 50 K, better than guessing their median and 75% in order). So did an earlier version, whose cases guided its changes. It ran at its own doses, on flat faces, and is fitted to no case, but wasn't built blind to any. Growth counted, self-limited or not, at any temperature that the paper tried, unless one foreign solid stayed favoured. The figures are rev-vdW-DF2's. Its new cases are too few for a pass. Of 6 processes that grew the metal, it grew it in 3, but all of those are just old cases with one more dose. In 6 that grew an oxide or a nitride, it grew no metal, but nothing else either. For 7 precursors, its temperatures of decomposition were a mean 219 K from the published ones (42% of the absolute temperature; +162 K with its sign), or 120 K (23%; +40 K) if their carbon can become graphite, against 85 K for guessing their median. Many of the published ones are only upper bounds, and one is disputed. On the old cases, which are no test of the changes, it grew the metal in 19 of the 24 that did (RPBE in 4, and rev-vdW-DF2 in 2 if every adsorbate crowds every other), and wrongly in 3 of the 11 that didn't. It was off by 78 K (16%; +58 K) in 18 lowest reported temperatures of growth, against 47 K for guessing, and by 267 K (50%; +255 K) in 8 of decomposition, or 126 K (24%; +37 K) with graphite, against 86 K. Temperatures outside 50 to 650 °C count as those ends, and without graphite 9 of the 15 precursors didn't decompose below 650 °C. Most of the processes that grew the metal burn the ligands of Ru, Rh or Ir, and none confirms the model's growth from a chloride, or of a silicide or an aluminide. The model also missed our pass mark on published processes for Co, Cu, Ni, Pt, W and four nitrides, with no silicide or aluminide among them. They were listed beforehand, but the model was then changed after runs on closely related cycles, and a few weren't calculated. In rev-vdW-DF2 it grew the metal in 13 of 15 that did (7 if every adsorbate crowds every other, and 4 in RPBE), though two of those were only a Cu precursor's own decomposition. The count stayed at 13 until more of nitrogen's steps were added, which made it 14, but that came after these results had been seen, so the gain is no test. It grew the metal in just 2 of 12 more that had been set aside as poorer tests. It grew a conducting nitride in 2 of 10 that did, and only from 450 °C. Of 28 that gave an oxide, another nitride or nothing, it wrongly grew the conductor in 11 (4 with that crowding), and nothing in 14. With O₂ or O₃ as the only co-reactant, all 12 processes of Co, Cu, Ni and W really gave oxides, but it gave the metal in 7. It was off by a mean 122 K (23% of the absolute temperature; +89 K with its sign) in 11 lowest reported temperatures of growth, most of all on the nitrides, against 79 K for guessing their median. In 11 temperatures of decomposition, many only bounds and none on Cu or Ni, it was off by 264 K (51%; +264 K), or 135 K (26%; +84 K) with graphite, against 66 K. Those figures count as 650 °C the 2 that didn't grow below that, and the 7 that didn't decompose (1 with graphite)."], "members": [{"member": "Rh(100)", "note": "None up to 923 K in RPBE. With shared crowding, 748 K. The cycles already deposit from 648 K in optB88-vdW (solid C), and only the favouring of that solid keeps this from counting. How much of it would form wasn't calculated. At 400 °C rev-vdW-DF2 favours solid C after Rh(acac)3, by 0.28 eV an atom. The model keeps such atoms on top, for another dose to remove, so a real film may be less pure, or that solid. The precursor's carbon has no sink in the model's main runs, so any that stays shuts the face, and limits the growth by assumption. A lack of deposition by the precursor alone, or a window's upper end, is therefore no sign that it's stable. In the other limit, if its carbon can also become graphite with no barrier, which may be too easy, the precursor alone first goes on depositing at 225 °C in rev-vdW-DF2. Only bare C atoms and chains become graphite, so any other fragments can jam the face, and delay that by over 100 K.", "rev-vdW-DF2": 648.0, "r²SCAN+rVV10": 698.0, "optB88-vdW": 698.0}, {"member": "Rh(111)", "note": "None up to 923 K in RPBE. With shared crowding, 673 K. The cycles already deposit from 473 K in optB88-vdW (solid C), and only the favouring of that solid keeps this from counting. How much of it would form wasn't calculated. At 325 °C rev-vdW-DF2 favours solid C after Rh(acac)3, by 0.88 eV an atom. The model keeps such atoms on top, for another dose to remove, so a real film may be less pure, or that solid. The precursor's carbon has no sink in the model's main runs, so any that stays shuts the face, and limits the growth by assumption. A lack of deposition by the precursor alone, or a window's upper end, is therefore no sign that it's stable. In the other limit, if its carbon can also become graphite with no barrier, which may be too easy, the precursor alone first goes on depositing at 225 °C in rev-vdW-DF2. Only bare C atoms and chains become graphite, so any other fragments can jam the face, and delay that by over 100 K.", "rev-vdW-DF2": 498.0, "r²SCAN+rVV10": 523.0, "optB88-vdW": 498.0}, {"member": "Rh(211)", "note": "None up to 923 K in RPBE. With shared crowding, 648 K. The cycles already deposit from 473 K in rev-vdW-DF2 (solid C) and 473 K in optB88-vdW (solid C), and only the favouring of that solid keeps this from counting. How much of it would form wasn't calculated. At 325 °C rev-vdW-DF2 favours solid C after Rh(acac)3, by 0.61 eV an atom. The model keeps such atoms on top, for another dose to remove, so a real film may be less pure, or that solid. In the model all sites are alike, and each fragment and top has the best place that was found, so on this face every site can act as the step's edge, and the terraces have no paths of their own. The precursor's carbon has no sink in the model's main runs, so any that stays shuts the face, and limits the growth by assumption. A lack of deposition by the precursor alone, or a window's upper end, is therefore no sign that it's stable. In the other limit, if its carbon can also become graphite with no barrier, which may be too easy, the precursor alone first goes on depositing at 200 °C in rev-vdW-DF2. Only bare C atoms and chains become graphite, so any other fragments can jam the face, and delay that by over 100 K.", "rev-vdW-DF2": 498.0, "r²SCAN+rVV10": 523.0, "optB88-vdW": 498.0}], "agreement": {"margin": 25.0, "all methods": {"on_each_member's_sign": {"agree": 3, "disagree": 0}, "on_each_pair's_order": {"agree": 2, "disagree": 0, "too_close_to_tell": 1}}, "r²SCAN+rVV10 against rev-vdW-DF2": {"on_each_member's_sign": {"agree": 3, "disagree": 0}, "on_each_pair's_order": {"agree": 2, "disagree": 0, "too_close_to_tell": 1}, "mean_difference": 33.3, "mean_absolute_difference_as_percent_of_the_mean_size": 6.1, "mean_absolute_difference_in_changes_between_members_as_percent_of_their_mean_size": 16.7}, "optB88-vdW against rev-vdW-DF2": {"on_each_member's_sign": {"agree": 3, "disagree": 0}, "on_each_pair's_order": {"agree": 2, "disagree": 0, "too_close_to_tell": 1}, "mean_difference": 16.7, "mean_absolute_difference_as_percent_of_the_mean_size": 3.0, "mean_absolute_difference_in_changes_between_members_as_percent_of_their_mean_size": 33.3}}}, {"quantity": "the lowest temperature at which one dose of the precursor by itself leaves a C atom a nm² in broken ligands, in K", "methods_and_checks": ["Our own mean-field simulations of thermal ALD on one face of the film, every 25 °C from 50 to 650 °C, with rate constants from plane-wave DFT: rev-vdW-DF2's structures and vibrations, and each functional's single points. Doses are 10 Pa of the precursor for 2 s and 100 Pa of each co-reactant for 10 s. optB88-vdW is close kin to rev-vdW-DF2, and RPBE has no dispersion, which can give a molecule a false barrier to landing. The model has only the film's own surface and buries free carbon only where a quantity says so, so it can miss the decomposition that ends a real window. It assumes that by-products never return, so that an uphill cycle can run, that a dose of Si or B limits itself, and that just one layer of a compound film can react in a cycle, and mixes freely. It also assumes that H and a co-reactant's own species don't crowd the precursor's, though in DFT's layers they do. Many windows rest on that, so a note gives rev-vdW-DF2's value with shared crowding where it differs. Each cycle has its own list of steps, whose choice can change a carbon-bearing precursor's growth hundreds of times, and decide whether there is any. A full layer can jam, since a step's products need their whole size in it, which can give a false lack of growth. Growth can be very sensitive to those sizes: making one residue 7% smaller cut one cycle's a hundredfold, and giving fragments that differ only in H their own sizes, in place of one, moved some onsets by over 200 K, in several functionals alike. Growth counts as the film's where it's near its composition, the precursor doesn't go on depositing with its residues, and no one foreign solid stays favoured, with over one atom a nm² of its foreign elements on the face, through all the doses (in unlimited growth, the precursor's) of the last cycle, or of most of the last ones where they swing. One usually is after some dose, so a real film may be impure. Growth doesn't count as self-limited where a longer dose of the precursor, or of a co-reactant with Al or Zn, was found to raise the deposit steeply, to several layers. All four functionals put every checked deposition from a halide, a carbonyl or RuO4 too far uphill, by about half of its enthalpy's mean size, so a lack of growth, or etching, may be false even where they agree. This model missed our pass mark against published processes (70% of each outcome right, and temperatures within 50 K, better than guessing their median and 75% in order). So did an earlier version, whose cases guided its changes. It ran at its own doses, on flat faces, and is fitted to no case, but wasn't built blind to any. Growth counted, self-limited or not, at any temperature that the paper tried, unless one foreign solid stayed favoured. The figures are rev-vdW-DF2's. Its new cases are too few for a pass. Of 6 processes that grew the metal, it grew it in 3, but all of those are just old cases with one more dose. In 6 that grew an oxide or a nitride, it grew no metal, but nothing else either. For 7 precursors, its temperatures of decomposition were a mean 219 K from the published ones (42% of the absolute temperature; +162 K with its sign), or 120 K (23%; +40 K) if their carbon can become graphite, against 85 K for guessing their median. Many of the published ones are only upper bounds, and one is disputed. On the old cases, which are no test of the changes, it grew the metal in 19 of the 24 that did (RPBE in 4, and rev-vdW-DF2 in 2 if every adsorbate crowds every other), and wrongly in 3 of the 11 that didn't. It was off by 78 K (16%; +58 K) in 18 lowest reported temperatures of growth, against 47 K for guessing, and by 267 K (50%; +255 K) in 8 of decomposition, or 126 K (24%; +37 K) with graphite, against 86 K. Temperatures outside 50 to 650 °C count as those ends, and without graphite 9 of the 15 precursors didn't decompose below 650 °C. Most of the processes that grew the metal burn the ligands of Ru, Rh or Ir, and none confirms the model's growth from a chloride, or of a silicide or an aluminide. The model also missed our pass mark on published processes for Co, Cu, Ni, Pt, W and four nitrides, with no silicide or aluminide among them. They were listed beforehand, but the model was then changed after runs on closely related cycles, and a few weren't calculated. In rev-vdW-DF2 it grew the metal in 13 of 15 that did (7 if every adsorbate crowds every other, and 4 in RPBE), though two of those were only a Cu precursor's own decomposition. The count stayed at 13 until more of nitrogen's steps were added, which made it 14, but that came after these results had been seen, so the gain is no test. It grew the metal in just 2 of 12 more that had been set aside as poorer tests. It grew a conducting nitride in 2 of 10 that did, and only from 450 °C. Of 28 that gave an oxide, another nitride or nothing, it wrongly grew the conductor in 11 (4 with that crowding), and nothing in 14. With O₂ or O₃ as the only co-reactant, all 12 processes of Co, Cu, Ni and W really gave oxides, but it gave the metal in 7. It was off by a mean 122 K (23% of the absolute temperature; +89 K with its sign) in 11 lowest reported temperatures of growth, most of all on the nitrides, against 79 K for guessing their median. In 11 temperatures of decomposition, many only bounds and none on Cu or Ni, it was off by 264 K (51%; +264 K), or 135 K (26%; +84 K) with graphite, against 66 K. Those figures count as 650 °C the 2 that didn't grow below that, and the 7 that didn't decompose (1 with graphite)."], "members": [{"member": "Rh(100)", "note": "None up to 923 K in RPBE. Perhaps lower in rev-vdW-DF2, r²SCAN+rVV10 and optB88-vdW. The precursor's carbon has no sink in the model's main runs, so any that stays shuts the face, and limits the growth by assumption. A lack of deposition by the precursor alone, or a window's upper end, is therefore no sign that it's stable. In the other limit, if its carbon can also become graphite with no barrier, which may be too easy, the precursor alone first goes on depositing at 225 °C in rev-vdW-DF2. Only bare C atoms and chains become graphite, so any other fragments can jam the face, and delay that by over 100 K.", "rev-vdW-DF2": 323.0, "r²SCAN+rVV10": 323.0, "optB88-vdW": 323.0}, {"member": "Rh(111)", "note": "None up to 923 K in RPBE. Perhaps lower in rev-vdW-DF2, r²SCAN+rVV10 and optB88-vdW. The precursor's carbon has no sink in the model's main runs, so any that stays shuts the face, and limits the growth by assumption. A lack of deposition by the precursor alone, or a window's upper end, is therefore no sign that it's stable. In the other limit, if its carbon can also become graphite with no barrier, which may be too easy, the precursor alone first goes on depositing at 225 °C in rev-vdW-DF2. Only bare C atoms and chains become graphite, so any other fragments can jam the face, and delay that by over 100 K.", "rev-vdW-DF2": 323.0, "r²SCAN+rVV10": 323.0, "optB88-vdW": 323.0}, {"member": "Rh(211)", "note": "None up to 923 K in RPBE. Perhaps lower in rev-vdW-DF2, r²SCAN+rVV10 and optB88-vdW. In the model all sites are alike, and each fragment and top has the best place that was found, so on this face every site can act as the step's edge, and the terraces have no paths of their own. The precursor's carbon has no sink in the model's main runs, so any that stays shuts the face, and limits the growth by assumption. A lack of deposition by the precursor alone, or a window's upper end, is therefore no sign that it's stable. In the other limit, if its carbon can also become graphite with no barrier, which may be too easy, the precursor alone first goes on depositing at 200 °C in rev-vdW-DF2. Only bare C atoms and chains become graphite, so any other fragments can jam the face, and delay that by over 100 K.", "rev-vdW-DF2": 323.0, "r²SCAN+rVV10": 323.0, "optB88-vdW": 323.0}], "agreement": {"margin": 25.0, "all methods": {"on_each_member's_sign": {"agree": 3, "disagree": 0}, "on_each_pair's_order": {"agree": 0, "disagree": 0, "too_close_to_tell": 3}}, "r²SCAN+rVV10 against rev-vdW-DF2": {"on_each_member's_sign": {"agree": 3, "disagree": 0}, "on_each_pair's_order": {"agree": 0, "disagree": 0, "too_close_to_tell": 3}, "mean_difference": 0.0, "mean_absolute_difference_as_percent_of_the_mean_size": 0.0, "mean_absolute_difference_in_changes_between_members_as_percent_of_their_mean_size": null}, "optB88-vdW against rev-vdW-DF2": {"on_each_member's_sign": {"agree": 3, "disagree": 0}, "on_each_pair's_order": {"agree": 0, "disagree": 0, "too_close_to_tell": 3}, "mean_difference": 0.0, "mean_absolute_difference_as_percent_of_the_mean_size": 0.0, "mean_absolute_difference_in_changes_between_members_as_percent_of_their_mean_size": null}}}, {"quantity": "the lowest temperature at which the precursor by itself goes on depositing if its carbon can also become graphite with no barrier, in K", "methods_and_checks": ["Our own mean-field simulations of thermal ALD on one face of the film, every 25 °C from 50 to 650 °C, with rate constants from plane-wave DFT: rev-vdW-DF2's structures and vibrations, and each functional's single points. Doses are 10 Pa of the precursor for 2 s and 100 Pa of each co-reactant for 10 s. optB88-vdW is close kin to rev-vdW-DF2, and RPBE has no dispersion, which can give a molecule a false barrier to landing. The model has only the film's own surface and buries free carbon only where a quantity says so, so it can miss the decomposition that ends a real window. It assumes that by-products never return, so that an uphill cycle can run, that a dose of Si or B limits itself, and that just one layer of a compound film can react in a cycle, and mixes freely. It also assumes that H and a co-reactant's own species don't crowd the precursor's, though in DFT's layers they do. Many windows rest on that, so a note gives rev-vdW-DF2's value with shared crowding where it differs. Each cycle has its own list of steps, whose choice can change a carbon-bearing precursor's growth hundreds of times, and decide whether there is any. A full layer can jam, since a step's products need their whole size in it, which can give a false lack of growth. Growth can be very sensitive to those sizes: making one residue 7% smaller cut one cycle's a hundredfold, and giving fragments that differ only in H their own sizes, in place of one, moved some onsets by over 200 K, in several functionals alike. Growth counts as the film's where it's near its composition, the precursor doesn't go on depositing with its residues, and no one foreign solid stays favoured, with over one atom a nm² of its foreign elements on the face, through all the doses (in unlimited growth, the precursor's) of the last cycle, or of most of the last ones where they swing. One usually is after some dose, so a real film may be impure. Growth doesn't count as self-limited where a longer dose of the precursor, or of a co-reactant with Al or Zn, was found to raise the deposit steeply, to several layers. All four functionals put every checked deposition from a halide, a carbonyl or RuO4 too far uphill, by about half of its enthalpy's mean size, so a lack of growth, or etching, may be false even where they agree. This model missed our pass mark against published processes (70% of each outcome right, and temperatures within 50 K, better than guessing their median and 75% in order). So did an earlier version, whose cases guided its changes. It ran at its own doses, on flat faces, and is fitted to no case, but wasn't built blind to any. Growth counted, self-limited or not, at any temperature that the paper tried, unless one foreign solid stayed favoured. The figures are rev-vdW-DF2's. Its new cases are too few for a pass. Of 6 processes that grew the metal, it grew it in 3, but all of those are just old cases with one more dose. In 6 that grew an oxide or a nitride, it grew no metal, but nothing else either. For 7 precursors, its temperatures of decomposition were a mean 219 K from the published ones (42% of the absolute temperature; +162 K with its sign), or 120 K (23%; +40 K) if their carbon can become graphite, against 85 K for guessing their median. Many of the published ones are only upper bounds, and one is disputed. On the old cases, which are no test of the changes, it grew the metal in 19 of the 24 that did (RPBE in 4, and rev-vdW-DF2 in 2 if every adsorbate crowds every other), and wrongly in 3 of the 11 that didn't. It was off by 78 K (16%; +58 K) in 18 lowest reported temperatures of growth, against 47 K for guessing, and by 267 K (50%; +255 K) in 8 of decomposition, or 126 K (24%; +37 K) with graphite, against 86 K. Temperatures outside 50 to 650 °C count as those ends, and without graphite 9 of the 15 precursors didn't decompose below 650 °C. Most of the processes that grew the metal burn the ligands of Ru, Rh or Ir, and none confirms the model's growth from a chloride, or of a silicide or an aluminide. The model also missed our pass mark on published processes for Co, Cu, Ni, Pt, W and four nitrides, with no silicide or aluminide among them. They were listed beforehand, but the model was then changed after runs on closely related cycles, and a few weren't calculated. In rev-vdW-DF2 it grew the metal in 13 of 15 that did (7 if every adsorbate crowds every other, and 4 in RPBE), though two of those were only a Cu precursor's own decomposition. The count stayed at 13 until more of nitrogen's steps were added, which made it 14, but that came after these results had been seen, so the gain is no test. It grew the metal in just 2 of 12 more that had been set aside as poorer tests. It grew a conducting nitride in 2 of 10 that did, and only from 450 °C. Of 28 that gave an oxide, another nitride or nothing, it wrongly grew the conductor in 11 (4 with that crowding), and nothing in 14. With O₂ or O₃ as the only co-reactant, all 12 processes of Co, Cu, Ni and W really gave oxides, but it gave the metal in 7. It was off by a mean 122 K (23% of the absolute temperature; +89 K with its sign) in 11 lowest reported temperatures of growth, most of all on the nitrides, against 79 K for guessing their median. In 11 temperatures of decomposition, many only bounds and none on Cu or Ni, it was off by 264 K (51%; +264 K), or 135 K (26%; +84 K) with graphite, against 66 K. Those figures count as 650 °C the 2 that didn't grow below that, and the 7 that didn't decompose (1 with graphite)."], "members": [{"member": "Rh(100)", "note": "No temperature can be given in RPBE. The precursor's carbon has no sink in the model's main runs, so any that stays shuts the face, and limits the growth by assumption. A lack of deposition by the precursor alone, or a window's upper end, is therefore no sign that it's stable. In the other limit, if its carbon can also become graphite with no barrier, which may be too easy, the precursor alone first goes on depositing at 225 °C in rev-vdW-DF2. Only bare C atoms and chains become graphite, so any other fragments can jam the face, and delay that by over 100 K.", "rev-vdW-DF2": 498.0, "r²SCAN+rVV10": 523.0, "optB88-vdW": 473.0}, {"member": "Rh(111)", "note": "No temperature can be given in RPBE. The precursor's carbon has no sink in the model's main runs, so any that stays shuts the face, and limits the growth by assumption. A lack of deposition by the precursor alone, or a window's upper end, is therefore no sign that it's stable. In the other limit, if its carbon can also become graphite with no barrier, which may be too easy, the precursor alone first goes on depositing at 225 °C in rev-vdW-DF2. Only bare C atoms and chains become graphite, so any other fragments can jam the face, and delay that by over 100 K.", "rev-vdW-DF2": 498.0, "r²SCAN+rVV10": 498.0, "optB88-vdW": 473.0}, {"member": "Rh(211)", "note": "No temperature can be given in RPBE. In the model all sites are alike, and each fragment and top has the best place that was found, so on this face every site can act as the step's edge, and the terraces have no paths of their own. The precursor's carbon has no sink in the model's main runs, so any that stays shuts the face, and limits the growth by assumption. A lack of deposition by the precursor alone, or a window's upper end, is therefore no sign that it's stable. In the other limit, if its carbon can also become graphite with no barrier, which may be too easy, the precursor alone first goes on depositing at 200 °C in rev-vdW-DF2. Only bare C atoms and chains become graphite, so any other fragments can jam the face, and delay that by over 100 K.", "rev-vdW-DF2": 473.0, "r²SCAN+rVV10": 523.0, "optB88-vdW": 473.0}], "agreement": {"margin": 25.0, "all methods": {"on_each_member's_sign": {"agree": 3, "disagree": 0}, "on_each_pair's_order": {"agree": 0, "disagree": 0, "too_close_to_tell": 3}}, "r²SCAN+rVV10 against rev-vdW-DF2": {"on_each_member's_sign": {"agree": 3, "disagree": 0}, "on_each_pair's_order": {"agree": 0, "disagree": 0, "too_close_to_tell": 3}, "mean_difference": 25.0, "mean_absolute_difference_as_percent_of_the_mean_size": 5.1, "mean_absolute_difference_in_changes_between_members_as_percent_of_their_mean_size": null}, "optB88-vdW against rev-vdW-DF2": {"on_each_member's_sign": {"agree": 3, "disagree": 0}, "on_each_pair's_order": {"agree": 0, "disagree": 0, "too_close_to_tell": 3}, "mean_difference": -16.7, "mean_absolute_difference_as_percent_of_the_mean_size": 3.4, "mean_absolute_difference_in_changes_between_members_as_percent_of_their_mean_size": null}}}, {"quantity": "the width of the film's window of self-limited growth up to 400 °C, in K (25 for each temperature in it)", "methods_and_checks": ["Our own mean-field simulations of thermal ALD on one face of the film, every 25 °C from 50 to 650 °C, with rate constants from plane-wave DFT: rev-vdW-DF2's structures and vibrations, and each functional's single points. Doses are 10 Pa of the precursor for 2 s and 100 Pa of each co-reactant for 10 s. optB88-vdW is close kin to rev-vdW-DF2, and RPBE has no dispersion, which can give a molecule a false barrier to landing. The model has only the film's own surface and buries free carbon only where a quantity says so, so it can miss the decomposition that ends a real window. It assumes that by-products never return, so that an uphill cycle can run, that a dose of Si or B limits itself, and that just one layer of a compound film can react in a cycle, and mixes freely. It also assumes that H and a co-reactant's own species don't crowd the precursor's, though in DFT's layers they do. Many windows rest on that, so a note gives rev-vdW-DF2's value with shared crowding where it differs. Each cycle has its own list of steps, whose choice can change a carbon-bearing precursor's growth hundreds of times, and decide whether there is any. A full layer can jam, since a step's products need their whole size in it, which can give a false lack of growth. Growth can be very sensitive to those sizes: making one residue 7% smaller cut one cycle's a hundredfold, and giving fragments that differ only in H their own sizes, in place of one, moved some onsets by over 200 K, in several functionals alike. Growth counts as the film's where it's near its composition, the precursor doesn't go on depositing with its residues, and no one foreign solid stays favoured, with over one atom a nm² of its foreign elements on the face, through all the doses (in unlimited growth, the precursor's) of the last cycle, or of most of the last ones where they swing. One usually is after some dose, so a real film may be impure. Growth doesn't count as self-limited where a longer dose of the precursor, or of a co-reactant with Al or Zn, was found to raise the deposit steeply, to several layers. All four functionals put every checked deposition from a halide, a carbonyl or RuO4 too far uphill, by about half of its enthalpy's mean size, so a lack of growth, or etching, may be false even where they agree. This model missed our pass mark against published processes (70% of each outcome right, and temperatures within 50 K, better than guessing their median and 75% in order). So did an earlier version, whose cases guided its changes. It ran at its own doses, on flat faces, and is fitted to no case, but wasn't built blind to any. Growth counted, self-limited or not, at any temperature that the paper tried, unless one foreign solid stayed favoured. The figures are rev-vdW-DF2's. Its new cases are too few for a pass. Of 6 processes that grew the metal, it grew it in 3, but all of those are just old cases with one more dose. In 6 that grew an oxide or a nitride, it grew no metal, but nothing else either. For 7 precursors, its temperatures of decomposition were a mean 219 K from the published ones (42% of the absolute temperature; +162 K with its sign), or 120 K (23%; +40 K) if their carbon can become graphite, against 85 K for guessing their median. Many of the published ones are only upper bounds, and one is disputed. On the old cases, which are no test of the changes, it grew the metal in 19 of the 24 that did (RPBE in 4, and rev-vdW-DF2 in 2 if every adsorbate crowds every other), and wrongly in 3 of the 11 that didn't. It was off by 78 K (16%; +58 K) in 18 lowest reported temperatures of growth, against 47 K for guessing, and by 267 K (50%; +255 K) in 8 of decomposition, or 126 K (24%; +37 K) with graphite, against 86 K. Temperatures outside 50 to 650 °C count as those ends, and without graphite 9 of the 15 precursors didn't decompose below 650 °C. Most of the processes that grew the metal burn the ligands of Ru, Rh or Ir, and none confirms the model's growth from a chloride, or of a silicide or an aluminide. The model also missed our pass mark on published processes for Co, Cu, Ni, Pt, W and four nitrides, with no silicide or aluminide among them. They were listed beforehand, but the model was then changed after runs on closely related cycles, and a few weren't calculated. In rev-vdW-DF2 it grew the metal in 13 of 15 that did (7 if every adsorbate crowds every other, and 4 in RPBE), though two of those were only a Cu precursor's own decomposition. The count stayed at 13 until more of nitrogen's steps were added, which made it 14, but that came after these results had been seen, so the gain is no test. It grew the metal in just 2 of 12 more that had been set aside as poorer tests. It grew a conducting nitride in 2 of 10 that did, and only from 450 °C. Of 28 that gave an oxide, another nitride or nothing, it wrongly grew the conductor in 11 (4 with that crowding), and nothing in 14. With O₂ or O₃ as the only co-reactant, all 12 processes of Co, Cu, Ni and W really gave oxides, but it gave the metal in 7. It was off by a mean 122 K (23% of the absolute temperature; +89 K with its sign) in 11 lowest reported temperatures of growth, most of all on the nitrides, against 79 K for guessing their median. In 11 temperatures of decomposition, many only bounds and none on Cu or Ni, it was off by 264 K (51%; +264 K), or 135 K (26%; +84 K) with graphite, against 66 K. Those figures count as 650 °C the 2 that didn't grow below that, and the 7 that didn't decompose (1 with graphite)."], "members": [{"member": "Rh(100)", "note": "With shared crowding, 0 K. The precursor's own deposition leaves 0 K of rev-vdW-DF2's window if its carbon can also become graphite with no barrier. At 400 °C rev-vdW-DF2 favours solid C after Rh(acac)3, by 0.28 eV an atom. The model keeps such atoms on top, for another dose to remove, so a real film may be less pure, or that solid. The precursor's carbon has no sink in the model's main runs, so any that stays shuts the face, and limits the growth by assumption. A lack of deposition by the precursor alone, or a window's upper end, is therefore no sign that it's stable. In the other limit, if its carbon can also become graphite with no barrier, which may be too easy, the precursor alone first goes on depositing at 225 °C in rev-vdW-DF2. Only bare C atoms and chains become graphite, so any other fragments can jam the face, and delay that by over 100 K.", "rev-vdW-DF2": 50.0, "r²SCAN+rVV10": 0.0, "optB88-vdW": 0.0, "RPBE": 0.0}, {"member": "Rh(111)", "note": "With shared crowding, 25 K. The precursor's own deposition leaves 0 K of rev-vdW-DF2's window if its carbon can also become graphite with no barrier. At 325 °C rev-vdW-DF2 favours solid C after Rh(acac)3, by 0.88 eV an atom. The model keeps such atoms on top, for another dose to remove, so a real film may be less pure, or that solid. The precursor's carbon has no sink in the model's main runs, so any that stays shuts the face, and limits the growth by assumption. A lack of deposition by the precursor alone, or a window's upper end, is therefore no sign that it's stable. In the other limit, if its carbon can also become graphite with no barrier, which may be too easy, the precursor alone first goes on depositing at 225 °C in rev-vdW-DF2. Only bare C atoms and chains become graphite, so any other fragments can jam the face, and delay that by over 100 K.", "rev-vdW-DF2": 200.0, "r²SCAN+rVV10": 175.0, "optB88-vdW": 200.0, "RPBE": 0.0}, {"member": "Rh(211)", "note": "With shared crowding, 50 K. The precursor's own deposition leaves 0 K of rev-vdW-DF2's window if its carbon can also become graphite with no barrier. At 325 °C rev-vdW-DF2 favours solid C after Rh(acac)3, by 0.61 eV an atom. The model keeps such atoms on top, for another dose to remove, so a real film may be less pure, or that solid. In the model all sites are alike, and each fragment and top has the best place that was found, so on this face every site can act as the step's edge, and the terraces have no paths of their own. The precursor's carbon has no sink in the model's main runs, so any that stays shuts the face, and limits the growth by assumption. A lack of deposition by the precursor alone, or a window's upper end, is therefore no sign that it's stable. In the other limit, if its carbon can also become graphite with no barrier, which may be too easy, the precursor alone first goes on depositing at 200 °C in rev-vdW-DF2. Only bare C atoms and chains become graphite, so any other fragments can jam the face, and delay that by over 100 K.", "rev-vdW-DF2": 175.0, "r²SCAN+rVV10": 175.0, "optB88-vdW": 150.0, "RPBE": 0.0}], "agreement": {"margin": 25.0, "all methods but RPBE": {"on_each_member's_sign": {"agree": 2, "disagree": 0, "too_close_to_tell": 1}, "on_each_pair's_order": {"agree": 2, "disagree": 0, "too_close_to_tell": 1}}, "all methods": {"on_each_member's_sign": {"agree": 0, "disagree": 0, "too_close_to_tell": 3}, "on_each_pair's_order": {"agree": 0, "disagree": 0, "too_close_to_tell": 3}}, "r²SCAN+rVV10 against rev-vdW-DF2": {"on_each_member's_sign": {"agree": 2, "disagree": 0, "too_close_to_tell": 1}, "on_each_pair's_order": {"agree": 2, "disagree": 0, "too_close_to_tell": 1}, "mean_difference": -25.0, "mean_absolute_difference_as_percent_of_the_mean_size": 17.6, "mean_absolute_difference_in_changes_between_members_as_percent_of_their_mean_size": 33.3}, "optB88-vdW against rev-vdW-DF2": {"on_each_member's_sign": {"agree": 2, "disagree": 0, "too_close_to_tell": 1}, "on_each_pair's_order": {"agree": 2, "disagree": 0, "too_close_to_tell": 1}, "mean_difference": -25.0, "mean_absolute_difference_as_percent_of_the_mean_size": 17.6, "mean_absolute_difference_in_changes_between_members_as_percent_of_their_mean_size": 33.3}, "RPBE against rev-vdW-DF2": {"on_each_member's_sign": {"agree": 0, "disagree": 0, "too_close_to_tell": 3}, "on_each_pair's_order": {"agree": 0, "disagree": 0, "too_close_to_tell": 3}, "mean_difference": -142.0, "mean_absolute_difference_as_percent_of_the_mean_size": 100.0, "mean_absolute_difference_in_changes_between_members_as_percent_of_their_mean_size": 100.0}}}]}